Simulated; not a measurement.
{"material": "P2₁/c La₂SiO₅(010) on R3m MoS₂(0001)", "family": "junctions of semiconductors and insulators", "design": {"substrate": "MoS2 R3m", "film": "La2SiO5", "fit": 1}, "method": "One abrupt interface between two stoichiometric slabs in vacuum, at 0 K, with the film strained to the substrate. Indices are on the axes of each space group's standard setting. Each crystal was relaxed beforehand in r²SCAN+rVV10 in VASP. The learned potential PET-MAD ranked its faces and endings, and with D3 chose the arrangement, and but for magnetic metals and some other magnets set the film's thinning and inner displacements and each slab's far face, which DFT holds as they are. r²SCAN+rVV10 in our DFT code (PAW, 480 eV, dipole correction) relaxed up to 6 Å on each side of the interface, and the same atoms of each slab alone, for up to three pairs of endings. The values are those of the pair with the highest work of separation less the cost of its two cuts, which is the potential's less what the bare slabs gain in DFT. Band edges are those of the unstrained bulk crystals in HSE06, plus any spin–orbit shift from r²SCAN in VASP, lined up by the atoms' potentials in each slab's middle, and followed to the interface along any field there.", "check_against_measurements": {"summary": "The valence offsets were compared with published measurements on 103 pairs, whatever face was measured, and the conduction offsets on 40, many of them derived from measured gaps. They were 0.91 and 0.93 eV off (root mean square). Half of the valence offsets were within 0.38 eV, but 19 missed by over 1 eV, and the worst by 3.9 eV. Sorted afterwards, those with a face that is said to be made neutral by a partly filled plane, or with a warning of a field, did no better than predicting no change, and those with a gap of over 6 eV were about 1.2 eV off. The work and the dipole are unchecked. About a fifth of the library was added after this comparison: most of its magnets, ordered alloys and semimetals, every crystal of over 24 atoms, and those with Pr, Nd or a noble gas.", "properties": {"valence offset": {"bar": "missed, with a mean error in a change of 0.92 eV, against a bar of 0.35 and 1.76 for predicting no change", "least_change_taken_as_resolved": "0.95 eV"}, "conduction offset": {"bar": "missed, with a mean error in a change of 0.70 eV, against a bar of 0.35 and 1.42 for predicting no change", "least_change_taken_as_resolved": "0.95 eV"}}}, "known_limit": "Our DFT code often warns that a k-mesh, which is shifted off Γ, lacks the crystal's symmetry. For 107 bulk crystals with that warning, the HSE06 gaps were within 0.1 eV of VASP's. Its effect on the slabs is untested.", "warnings": ["Only those faces of La₂SiO₅ that have small cells were tried, so it may have one of lower energy.", "Nothing tests how far the two crystals would react in time, or whether this interface could be grown. Other faces, endings or oxygen contents can give very different values."], "substrate": {"formula": "MoS2", "space_group": "R3m", "lattice_lengths_A": [3.178, 3.178, 18.608], "face": "(0001)", "cells_in_the_ending": 1, "outer_planes_before_relaxing": "S, Mo at 1.6 Å", "on_the_relaxed_bare_face": "each element's outermost atom lies at a depth of 0.0 Å for S and 1.6 Å for Mo", "hse06_gap_eV": 1.41, "r2scan_rvv10_gap_without_spin_orbit_coupling_eV": 1.02, "spin_orbit_coupling_included": true, "bare_ionisation_energy_eV": 5.74, "bare_electron_affinity_eV": 4.33}, "film": {"formula": "La2SiO5", "space_group": "P2_1/c", "lattice_lengths_A": [9.279, 7.502, 7.012], "face": "(010)", "cells_in_the_ending": 1, "outer_planes_before_relaxing": "O, La₂O₂ at 0.8 Å, SiO at 1.3 Å, O at 1.6 Å", "on_the_relaxed_bare_face": "each element's outermost atom lies at a depth of 0.0 Å for O, 0.9 Å for La and 1.1 Å for Si", "note": "The lattice lengths are the unstrained crystal's, and the bare levels the strained film's.", "hse06_gap_eV": 6.24, "r2scan_rvv10_gap_without_spin_orbit_coupling_eV": 5.07, "spin_orbit_coupling_included": true, "bare_ionisation_energy_eV": 6.85, "bare_electron_affinity_eV": 0.61}, "fit": "2 cells of La₂SiO₅(010) on 15 of MoS₂(0001), with [100] along [1-210], in 131.2 Å² and 340 atoms; the film is strained by +3.9% and +2.4% in the plane and −4.6% along its normal", "values": {"valence_offset_eV": -1.33, "conduction_offset_eV": 3.5, "work_of_separation_J_per_m2": 0.35, "shortest_distance_across_A": 2.6, "interface_dipole_eV": -0.21, "alignment": "straddling (type I), with the lower conduction edge in MoS₂ and the higher valence edge in MoS₂"}, "standard_errors": {}, "definitions": {"valence_offset_eV": "The film's valence edge less the substrate's.", "conduction_offset_eV": "The film's conduction edge less the substrate's.", "work_of_separation_J_per_m2": "The energy to part the interface into two relaxed slabs, with the film still strained.", "shortest_distance_across_A": "The shortest distance between an atom of the substrate and one of the film.", "interface_dipole_eV": "How far joining raises the film's levels against the substrate's, from where a common vacuum level puts them."}, "search": ["the learned potential PET-MAD, with D3's dispersion, relaxed 32 placings, and has a work of separation of 0.53 J/m² for this one", "MoS₂ ends, before relaxing and in one cell of its face, in S, Mo at 1.6 Å", "La₂SiO₅ ends, before relaxing and in one cell of its face, in O, La₂O₂ at 0.8 Å, SiO at 1.3 Å, O at 1.6 Å"], "other_endings": [], "bonding": "shortest distance across 2.60 Å (O–S, the film's atom first); contacts within 1.17 times their covalent radii and 0.7 Å of both atoms' shortest: La–S 3.0 per nm² at 3.22–3.65 Å", "structure": {"cell_A": [[-9.533, 0.0, 0.0], [4.766, -13.759, 0.0], [0.0, 0.0, 56.0]], "symbols": "S Mo S S Mo S S Mo S S Mo S S Mo S S Mo S S Mo S S Mo S S Mo S S Mo S S Mo S S Mo S S Mo S S Mo S S Mo S S Mo S S Mo S S Mo S S Mo S S Mo S S Mo S S Mo S S Mo S S Mo S S Mo S S Mo S S Mo S S Mo S S Mo S S Mo S S Mo S S Mo S S Mo S S Mo S S Mo S S Mo S S Mo S S Mo S S Mo S S Mo S S Mo S S Mo S S Mo S S Mo S S Mo S S Mo S S Mo S S Mo S S Mo S S Mo S S Mo S S Mo S S Mo S S Mo S S Mo S S Mo S S Mo S S Mo S S Mo S S Mo S O La O O La Si O O O O Si La O O La O O La O O La Si O O O O Si La O O La O O La O O La Si O O O O Si La O O La O O La O O La Si O O O O Si La O O La O O La O O La Si O O O O Si La O O La O O La O O La Si O O O O Si La O O La O O La O O La Si O O O O Si La O O La O O La O O La Si O O O O Si La O O La O O La O O La Si O O O O Si La O O La O O La O O La Si O O O O Si La O O La O", "substrate_atoms": 180, "positions_from_the_learned_potential_A": [[-1.59, -10.08, 7.23], [-1.59, -8.25, 8.78], [-1.59, -10.08, 10.34], [-3.18, -11.01, 13.37], [-3.18, -9.17, 14.93], [-3.18, -11.01, 16.48], [-3.18, -9.17, 19.58], [-1.59, -10.09, 21.13], [-3.18, -9.17, 22.69], [-1.62, -10.13, 25.7], [-1.62, -8.31, 27.25], [-1.63, -10.14, 28.81], [-3.18, -7.33, 7.23], [-3.18, -5.5, 8.78], [-3.18, -7.33, 10.34], [-4.77, -8.26, 13.37], [-4.77, -6.42, 14.93], [-4.77, -8.26, 16.48], [-4.77, -6.42, 19.58], [-3.18, -7.34, 21.13], [-4.77, -6.42, 22.69], [-3.22, -7.37, 25.72], [-3.2, -5.52, 27.27], [-3.2, -7.38, 28.81], [-4.77, -4.58, 7.23], [-4.77, -2.74, 8.78], [-4.77, -4.58, 10.34], [-6.36, -5.5, 13.37], [-6.36, -3.67, 14.93], [-6.36, -5.5, 16.48], [-6.36, -3.67, 19.58], [-4.77, -4.59, 21.13], [-6.36, -3.67, 22.69], [-4.8, -4.62, 25.72], [-4.79, -2.78, 27.27], [-4.8, -4.62, 28.83], [-6.36, -1.83, 7.23], [-1.59, -13.75, 8.78], [-6.36, -1.82, 10.34], [-7.94, -2.75, 13.37], [-7.94, -0.92, 14.93], [-7.94, -2.75, 16.48], [-7.94, -0.92, 19.58], [-6.36, -1.83, 21.13], [-7.94, -0.92, 22.69], [-6.39, -1.88, 25.71], [-6.4, -0.03, 27.25], [-6.4, -1.86, 28.82], [1.59, -10.08, 7.23], [1.59, -8.25, 8.78], [1.59, -10.08, 10.34], [0.0, -11.01, 13.37], [-0.0, -9.17, 14.93], [0.0, -11.01, 16.48], [0.0, -9.17, 19.58], [1.59, -10.09, 21.13], [0.0, -9.17, 22.69], [1.56, -10.13, 25.7], [1.56, -8.3, 27.25], [1.56, -10.13, 28.83], [-0.0, -7.33, 7.23], [-0.0, -5.5, 8.78], [-0.0, -7.33, 10.34], [-1.59, -8.26, 13.37], [-1.59, -6.42, 14.93], [-1.59, -8.26, 16.48], [-1.59, -6.42, 19.58], [-0.0, -7.34, 21.13], [-1.59, -6.42, 22.69], [-0.03, -7.38, 25.7], [-0.03, -5.53, 27.26], [-0.04, -7.4, 28.79], [-1.59, -4.58, 7.23], [-1.59, -2.74, 8.78], [-1.59, -4.58, 10.34], [-3.18, -5.5, 13.37], [-3.18, -3.67, 14.93], [-3.18, -5.5, 16.48], [-3.18, -3.67, 19.58], [-1.59, -4.59, 21.13], [-3.18, -3.67, 22.69], [-1.63, -4.62, 25.69], [-1.62, -2.79, 27.24], [-1.61, -4.6, 28.81], [-3.18, -1.83, 7.23], [1.59, -13.75, 8.78], [-3.18, -1.82, 10.34], [-4.77, -2.75, 13.37], [-4.77, -0.92, 14.93], [-4.77, -2.75, 16.48], [-4.77, -0.92, 19.58], [-3.18, -1.83, 21.13], [-4.77, -0.92, 22.69], [-3.22, -1.87, 25.69], [-3.22, -0.04, 27.23], [-3.19, -1.85, 28.79], [-0.0, -12.83, 7.23], [-0.0, -11.0, 8.78], [-0.0, -12.83, 10.34], [-1.59, -13.76, 13.37], [-1.59, -11.92, 14.93], [-1.59, -13.76, 16.48], [-1.59, -11.92, 19.58], [-0.0, -12.84, 21.13], [-1.59, -11.92, 22.69], [-0.04, -12.87, 25.69], [-0.03, -11.04, 27.26], [-0.03, -12.89, 28.81], [-4.77, -10.08, 7.23], [-4.77, -8.25, 8.78], [-4.77, -10.08, 10.34], [3.18, -11.01, 13.37], [3.18, -9.17, 14.93], [3.18, -11.01, 16.48], [3.18, -9.17, 19.58], [-4.77, -10.09, 21.13], [-6.36, -9.17, 22.69], [-4.82, -10.11, 25.7], [-4.81, -8.3, 27.27], [-4.81, -10.13, 28.82], [-6.36, -7.33, 7.23], [-6.36, -5.5, 8.78], [-6.36, -7.33, 10.34], [1.59, -8.26, 13.37], [1.59, -6.42, 14.93], [1.59, -8.26, 16.48], [1.59, -6.42, 19.58], [-6.36, -7.34, 21.13], [1.59, -6.42, 22.69], [-6.39, -7.36, 25.71], [-6.39, -5.52, 27.26], [-6.4, -7.35, 28.82], [-7.95, -4.58, 7.23], [-7.95, -2.74, 8.78], [-7.95, -4.58, 10.34], [0.0, -5.5, 13.37], [-0.0, -3.67, 14.93], [0.0, -5.5, 16.48], [0.0, -3.67, 19.58], [1.59, -4.59, 21.13], [0.0, -3.67, 22.69], [1.56, -4.62, 25.7], [-7.98, -2.79, 27.26], [1.55, -4.61, 28.82], [-0.0, -1.83, 7.23], [-4.77, -13.75, 8.78], [-0.0, -1.82, 10.34], [-1.59, -2.75, 13.37], [-1.59, -0.92, 14.93], [-1.59, -2.75, 16.48], [-1.59, -0.92, 19.58], [-0.0, -1.83, 21.13], [-1.59, -0.92, 22.69], [-0.03, -1.89, 25.68], [-0.04, -0.04, 27.21], [-0.05, -1.86, 28.8], [3.18, -12.83, 7.23], [3.18, -11.0, 8.78], [3.18, -12.83, 10.34], [1.59, -13.76, 13.37], [1.59, -11.92, 14.93], [1.59, -13.76, 16.48], [1.59, -11.92, 19.58], [3.18, -12.84, 21.13], [1.59, -11.92, 22.69], [3.13, -12.85, 25.68], [3.14, -11.02, 27.25], [3.14, -12.87, 28.76], [-3.18, -12.83, 7.23], [-3.18, -11.0, 8.78], [-3.18, -12.83, 10.34], [-4.77, -13.76, 13.37], [-4.77, -11.92, 14.93], [-4.77, -13.76, 16.48], [-4.77, -11.92, 19.58], [-3.18, -12.84, 21.13], [-4.77, -11.92, 22.69], [-3.21, -12.87, 25.67], [-3.23, -11.04, 27.24], [-3.25, -12.88, 28.76], [-0.09, -10.96, 48.77], [-1.42, -9.31, 47.72], [-4.65, -4.86, 48.01], [-3.62, -8.47, 48.02], [-5.07, -10.23, 47.98], [0.95, -11.42, 47.64], [-2.9, -11.14, 47.48], [-0.57, -6.98, 47.24], [0.89, -10.15, 46.58], [-6.64, -5.86, 46.69], [-0.8, -5.54, 46.5], [-4.35, -6.86, 46.45], [-5.9, -8.92, 46.32], [-4.78, -12.09, 46.15], [1.38, -7.81, 45.94], [0.16, -5.57, 45.18], [-1.09, -9.04, 45.32], [0.17, -11.31, 44.48], [-3.6, -8.42, 44.48], [-4.74, -5.37, 44.39], [-5.59, -10.41, 44.4], [-2.07, -8.85, 44.07], [1.63, -9.39, 43.95], [2.0, -6.85, 43.75], [-1.98, -10.24, 43.21], [-1.57, -7.69, 43.0], [2.05, -8.23, 42.88], [-3.91, -6.72, 42.6], [-4.74, -11.71, 42.6], [-5.93, -8.65, 42.5], [-0.09, -5.76, 42.45], [1.09, -8.05, 41.59], [-0.11, -11.49, 41.79], [-1.28, -9.2, 40.93], [-4.75, -5.22, 40.88], [-3.55, -8.27, 40.78], [-5.1, -10.16, 40.78], [0.86, -11.67, 40.5], [-2.77, -11.12, 40.38], [-0.79, -6.8, 40.18], [0.82, -10.29, 39.62], [-6.74, -5.96, 39.42], [-0.84, -5.42, 39.3], [-4.41, -6.92, 39.02], [-5.96, -8.82, 39.02], [-4.77, -11.87, 38.92], [1.31, -7.88, 38.87], [0.13, -5.6, 38.01], [-1.06, -9.04, 38.21], [0.12, -11.32, 37.35], [-3.57, -8.43, 37.3], [-4.77, -5.38, 37.2], [-5.6, -10.37, 37.2], [-2.03, -8.86, 36.93], [1.6, -9.4, 36.8], [2.01, -6.85, 36.6], [-1.97, -10.25, 36.07], [-1.59, -7.7, 35.86], [2.11, -8.23, 35.72], [-3.92, -6.67, 35.35], [-4.75, -11.74, 35.46], [-5.89, -8.65, 35.36], [-0.13, -5.78, 35.33], [1.15, -8.04, 34.46], [-0.1, -11.5, 34.65], [-1.32, -9.27, 33.86], [-4.73, -4.94, 33.69], [-3.57, -8.17, 33.48], [-5.16, -10.19, 33.35], [0.85, -11.53, 33.32], [-2.87, -11.2, 33.23], [-0.83, -6.93, 33.22], [0.57, -10.11, 32.56], [-6.59, -5.95, 32.35], [-0.91, -5.61, 32.24], [-4.44, -6.83, 31.77], [-5.91, -8.62, 31.87], [-4.81, -12.18, 31.81], [1.45, -7.77, 31.99], [0.2, -5.92, 31.15], [-7.24, -4.08, 48.77], [-8.57, -2.43, 47.72], [2.5, -11.74, 48.01], [-1.24, -1.59, 48.02], [-2.69, -3.35, 47.98], [-6.2, -4.54, 47.64], [-0.52, -4.26, 47.48], [-7.72, -0.1, 47.24], [-6.26, -3.27, 46.58], [0.51, -12.74, 46.69], [-3.19, -12.42, 46.5], [2.8, -13.74, 46.45], [-3.52, -2.04, 46.32], [-2.4, -5.21, 46.15], [-5.77, -0.93, 45.94], [-2.23, -12.45, 45.18], [-8.24, -2.16, 45.32], [-6.98, -4.43, 44.48], [-1.21, -1.54, 44.48], [2.4, -12.25, 44.39], [-3.2, -3.53, 44.4], [0.31, -1.97, 44.07], [-5.52, -2.51, 43.95], [-0.38, -13.73, 43.75], [0.4, -3.36, 43.21], [-8.72, -0.81, 43.0], [-5.1, -1.35, 42.88], [3.24, -13.6, 42.6], [-2.35, -4.83, 42.6], [-3.55, -1.77, 42.5], [-2.47, -12.64, 42.45], [-6.06, -1.17, 41.59], [-7.26, -4.61, 41.79], [-8.43, -2.32, 40.93], [2.4, -12.09, 40.88], [-1.16, -1.39, 40.78], [-2.71, -3.28, 40.78], [-6.29, -4.79, 40.5], [-0.38, -4.24, 40.38], [-3.18, -13.68, 40.18], [-6.33, -3.41, 39.62], [0.41, -12.84, 39.42], [-3.22, -12.3, 39.3], [-2.03, -0.04, 39.02], [-3.58, -1.94, 39.02], [-2.38, -4.99, 38.92], [-5.84, -1.0, 38.87], [-2.25, -12.48, 38.01], [-8.21, -2.16, 38.21], [-7.03, -4.44, 37.35], [-1.19, -1.55, 37.3], [2.38, -12.26, 37.2], [-3.22, -3.49, 37.2], [0.36, -1.98, 36.93], [-5.55, -2.52, 36.8], [-0.37, -13.73, 36.6], [0.41, -3.37, 36.08], [-8.73, -0.82, 35.86], [-5.04, -1.35, 35.73], [3.24, -13.54, 35.36], [-2.38, -4.86, 35.46], [-3.5, -1.77, 35.36], [-2.52, -12.65, 35.33], [-6.01, -1.17, 34.47], [-7.28, -4.63, 34.64], [-8.48, -2.39, 33.87], [2.45, -11.8, 33.68], [-1.18, -1.31, 33.51], [-2.78, -3.32, 33.4], [-6.33, -4.66, 33.31], [-0.5, -4.32, 33.24], [-7.99, -0.05, 33.22], [-6.58, -3.22, 32.56], [0.6, -12.84, 32.37], [-3.27, -12.49, 32.23], [2.73, -13.73, 31.8], [-3.52, -1.74, 31.91], [-2.48, -5.32, 31.87], [-5.69, -0.89, 32.04], [-2.12, -12.81, 31.18]], "relaxed_positions_A": [[-1.59, -10.08, 7.23], [-1.59, -8.25, 8.78], [-1.59, -10.08, 10.34], [-3.18, -11.01, 13.37], [-3.18, -9.17, 14.93], [-3.18, -11.01, 16.48], [-3.18, -9.17, 19.58], [-1.59, -10.09, 21.13], [-3.18, -9.17, 22.69], [-1.63, -10.14, 25.75], [-1.63, -8.32, 27.3], [-1.64, -10.15, 28.87], [-3.18, -7.33, 7.23], [-3.18, -5.5, 8.78], [-3.18, -7.33, 10.34], [-4.77, -8.26, 13.37], [-4.77, -6.42, 14.93], [-4.77, -8.26, 16.48], [-4.77, -6.42, 19.58], [-3.18, -7.34, 21.13], [-4.77, -6.42, 22.69], [-3.22, -7.38, 25.77], [-3.21, -5.54, 27.32], [-3.21, -7.39, 28.87], [-4.77, -4.58, 7.23], [-4.77, -2.74, 8.78], [-4.77, -4.58, 10.34], [-6.36, -5.5, 13.37], [-6.36, -3.67, 14.93], [-6.36, -5.5, 16.48], [-6.36, -3.67, 19.58], [-4.77, -4.59, 21.13], [-6.36, -3.67, 22.69], [-4.8, -4.63, 25.77], [-4.8, -2.79, 27.32], [-4.81, -4.63, 28.88], [-6.36, -1.83, 7.23], [-1.59, -13.75, 8.78], [-6.36, -1.82, 10.34], [-7.94, -2.75, 13.37], [-7.94, -0.92, 14.93], [-7.94, -2.75, 16.48], [-7.94, -0.92, 19.58], [-6.36, -1.83, 21.13], [-7.94, -0.92, 22.69], [-6.4, -1.88, 25.76], [-6.41, -0.03, 27.3], [-6.4, -1.86, 28.87], [1.59, -10.08, 7.23], [1.59, -8.25, 8.78], [1.59, -10.08, 10.34], [0.0, -11.01, 13.37], [0.0, -9.17, 14.93], [0.0, -11.01, 16.48], [0.0, -9.17, 19.58], [1.59, -10.09, 21.13], [0.0, -9.17, 22.69], [1.54, -10.13, 25.75], [1.54, -8.31, 27.3], [1.54, -10.14, 28.87], [-0.0, -7.33, 7.23], [-0.0, -5.5, 8.78], [-0.0, -7.33, 10.34], [-1.59, -8.26, 13.37], [-1.59, -6.42, 14.93], [-1.59, -8.26, 16.48], [-1.59, -6.42, 19.58], [0.0, -7.34, 21.13], [-1.59, -6.42, 22.69], [-0.04, -7.39, 25.75], [-0.04, -5.55, 27.31], [-0.05, -7.4, 28.85], [-1.59, -4.58, 7.23], [-1.59, -2.74, 8.78], [-1.59, -4.58, 10.34], [-3.18, -5.5, 13.37], [-3.18, -3.67, 14.93], [-3.18, -5.5, 16.48], [-3.18, -3.67, 19.58], [-1.59, -4.59, 21.13], [-3.18, -3.67, 22.69], [-1.63, -4.64, 25.75], [-1.63, -2.8, 27.29], [-1.61, -4.62, 28.86], [-3.18, -1.83, 7.23], [1.59, -13.75, 8.78], [-3.18, -1.82, 10.34], [-4.77, -2.75, 13.37], [-4.77, -0.92, 14.93], [-4.77, -2.75, 16.48], [-4.77, -0.92, 19.58], [-3.18, -1.83, 21.13], [-4.77, -0.92, 22.69], [-3.23, -1.89, 25.74], [-3.23, -0.05, 27.27], [-3.2, -1.87, 28.84], [-0.0, -12.83, 7.23], [-0.0, -11.0, 8.78], [-0.0, -12.83, 10.34], [-1.59, -13.76, 13.37], [-1.59, -11.92, 14.93], [-1.59, -13.76, 16.48], [-1.59, -11.92, 19.58], [0.0, -12.84, 21.13], [-1.59, -11.92, 22.69], [-0.06, -12.88, 25.74], [-0.05, -11.06, 27.31], [-0.05, -12.9, 28.85], [-4.77, -10.08, 7.23], [-4.77, -8.25, 8.78], [-4.77, -10.08, 10.34], [3.18, -11.01, 13.37], [3.18, -9.17, 14.93], [3.18, -11.01, 16.48], [3.18, -9.17, 19.58], [-4.77, -10.09, 21.13], [-6.36, -9.17, 22.69], [-4.81, -10.12, 25.75], [-4.81, -8.3, 27.31], [-4.81, -10.14, 28.86], [-6.36, -7.33, 7.23], [-6.36, -5.5, 8.78], [-6.36, -7.33, 10.34], [1.59, -8.26, 13.37], [1.59, -6.42, 14.93], [1.59, -8.26, 16.48], [1.59, -6.42, 19.58], [-6.36, -7.34, 21.13], [1.59, -6.42, 22.69], [-6.4, -7.37, 25.76], [-6.4, -5.54, 27.32], [-6.41, -7.37, 28.87], [-7.95, -4.58, 7.23], [-7.95, -2.74, 8.78], [-7.95, -4.58, 10.34], [0.0, -5.5, 13.37], [0.0, -3.67, 14.93], [0.0, -5.5, 16.48], [0.0, -3.67, 19.58], [1.59, -4.59, 21.13], [0.0, -3.67, 22.69], [1.55, -4.63, 25.76], [-7.99, -2.8, 27.31], [1.54, -4.63, 28.87], [-0.0, -1.83, 7.23], [-4.77, -13.75, 8.78], [-0.0, -1.82, 10.34], [-1.59, -2.75, 13.37], [-1.59, -0.92, 14.93], [-1.59, -2.75, 16.48], [-1.59, -0.92, 19.58], [0.0, -1.83, 21.13], [-1.59, -0.92, 22.69], [-0.03, -1.9, 25.73], [-0.05, -0.05, 27.25], [-0.05, -1.86, 28.85], [3.18, -12.83, 7.23], [3.18, -11.0, 8.78], [3.18, -12.83, 10.34], [1.59, -13.76, 13.37], [1.59, -11.92, 14.93], [1.59, -13.76, 16.48], [1.59, -11.92, 19.58], [3.18, -12.84, 21.13], [1.59, -11.92, 22.69], [3.12, -12.87, 25.73], [3.13, -11.04, 27.3], [3.13, -12.89, 28.81], [-3.18, -12.83, 7.23], [-3.18, -11.0, 8.78], [-3.18, -12.83, 10.34], [-4.77, -13.76, 13.37], [-4.77, -11.92, 14.93], [-4.77, -13.76, 16.48], [-4.77, -11.92, 19.58], [-3.18, -12.84, 21.13], [-4.77, -11.92, 22.69], [-3.22, -12.88, 25.72], [-3.23, -11.06, 27.29], [-3.26, -12.89, 28.82], [-0.04, -10.91, 48.83], [-1.37, -9.27, 47.78], [-4.6, -4.82, 48.07], [-3.57, -8.42, 48.08], [-5.02, -10.18, 48.04], [1.0, -11.37, 47.7], [-2.85, -11.09, 47.55], [-0.52, -6.93, 47.3], [0.94, -10.1, 46.64], [-6.59, -5.81, 46.75], [-0.75, -5.49, 46.56], [-4.29, -6.81, 46.51], [-5.85, -8.87, 46.38], [-4.73, -12.04, 46.21], [1.43, -7.76, 46.0], [0.21, -5.52, 45.24], [-1.03, -9.0, 45.38], [0.22, -11.26, 44.54], [-3.54, -8.38, 44.55], [-4.69, -5.32, 44.45], [-5.54, -10.37, 44.46], [-2.02, -8.81, 44.13], [1.68, -9.35, 44.01], [2.05, -6.8, 43.81], [-1.93, -10.19, 43.27], [-1.52, -7.64, 43.06], [2.1, -8.18, 42.94], [-3.86, -6.68, 42.66], [-4.69, -11.66, 42.66], [-5.88, -8.61, 42.56], [-0.04, -5.72, 42.51], [1.14, -8.0, 41.65], [-0.06, -11.44, 41.85], [-1.23, -9.16, 40.99], [-4.69, -5.17, 40.94], [-3.5, -8.22, 40.84], [-5.05, -10.11, 40.84], [0.91, -11.62, 40.57], [-2.72, -11.08, 40.44], [-0.74, -6.75, 40.24], [0.87, -10.24, 39.68], [-6.69, -5.92, 39.48], [-0.79, -5.37, 39.36], [-4.36, -6.88, 39.08], [-5.91, -8.77, 39.08], [-4.71, -11.82, 38.98], [1.36, -7.83, 38.93], [0.18, -5.55, 38.07], [-1.01, -8.99, 38.27], [0.17, -11.27, 37.41], [-3.52, -8.38, 37.36], [-4.72, -5.33, 37.26], [-5.55, -10.32, 37.27], [-1.98, -8.81, 36.99], [1.65, -9.36, 36.86], [2.06, -6.8, 36.66], [-1.92, -10.2, 36.12], [-1.55, -7.65, 35.9], [2.15, -8.18, 35.79], [-3.87, -6.63, 35.44], [-4.71, -11.69, 35.48], [-5.85, -8.6, 35.38], [-0.08, -5.74, 35.39], [1.18, -8.0, 34.52], [-0.07, -11.46, 34.68], [-1.28, -9.24, 33.94], [-4.69, -4.92, 33.72], [-3.53, -8.16, 33.53], [-5.1, -10.16, 33.43], [0.89, -11.49, 33.35], [-2.81, -11.17, 33.23], [-0.78, -6.9, 33.26], [0.63, -10.05, 32.59], [-6.55, -5.89, 32.35], [-0.87, -5.58, 32.26], [-4.39, -6.8, 31.88], [-5.88, -8.59, 31.91], [-4.77, -12.16, 31.81], [1.5, -7.73, 32.11], [0.2, -5.93, 31.13], [-7.19, -4.04, 48.83], [-8.52, -2.39, 47.78], [2.55, -11.7, 48.07], [-1.19, -1.54, 48.08], [-2.64, -3.3, 48.04], [-6.15, -4.49, 47.7], [-0.47, -4.21, 47.55], [-7.67, -0.05, 47.3], [-6.21, -3.22, 46.64], [0.56, -12.69, 46.75], [-3.13, -12.37, 46.56], [2.85, -13.69, 46.51], [-3.47, -1.99, 46.38], [-2.35, -5.16, 46.21], [-5.72, -0.88, 46.0], [-2.17, -12.4, 45.24], [-8.18, -2.12, 45.38], [-6.93, -4.38, 44.54], [-1.16, -1.5, 44.55], [2.46, -12.2, 44.45], [-3.15, -3.49, 44.46], [0.36, -1.93, 44.13], [-5.47, -2.47, 44.01], [-0.33, -13.68, 43.81], [0.45, -3.31, 43.27], [-8.67, -0.76, 43.06], [-5.05, -1.3, 42.94], [3.29, -13.56, 42.66], [-2.3, -4.78, 42.66], [-3.5, -1.73, 42.56], [-2.42, -12.6, 42.51], [-6.01, -1.12, 41.65], [-7.21, -4.56, 41.85], [-8.38, -2.28, 40.99], [2.46, -12.05, 40.94], [-1.11, -1.34, 40.84], [-2.66, -3.24, 40.84], [-6.24, -4.74, 40.57], [-0.33, -4.2, 40.44], [-3.13, -13.63, 40.24], [-6.28, -3.36, 39.68], [0.46, -12.8, 39.48], [-3.17, -12.25, 39.36], [-1.98, 0.0, 39.08], [-3.53, -1.89, 39.08], [-2.33, -4.94, 38.98], [-5.79, -0.95, 38.93], [-2.2, -12.43, 38.07], [-8.16, -2.11, 38.27], [-6.98, -4.39, 37.41], [-1.14, -1.5, 37.36], [2.43, -12.21, 37.26], [-3.17, -3.44, 37.27], [0.41, -1.93, 36.99], [-5.5, -2.48, 36.86], [-0.32, -13.68, 36.66], [0.46, -3.32, 36.12], [-8.7, -0.77, 35.91], [-5.0, -1.31, 35.79], [3.28, -13.51, 35.45], [-2.34, -4.81, 35.48], [-3.47, -1.72, 35.38], [-2.47, -12.61, 35.4], [-5.98, -1.12, 34.53], [-7.25, -4.59, 34.66], [-8.44, -2.36, 33.94], [2.49, -11.78, 33.72], [-1.13, -1.29, 33.55], [-2.73, -3.29, 33.45], [-6.28, -4.62, 33.34], [-0.45, -4.28, 33.23], [-7.93, -0.01, 33.25], [-6.53, -3.18, 32.59], [0.63, -12.78, 32.38], [-3.22, -12.46, 32.25], [2.78, -13.68, 31.92], [-3.48, -1.7, 31.93], [-2.43, -5.29, 31.87], [-5.63, -0.86, 32.14], [-2.11, -12.82, 31.14]], "largest_force_eV_per_A": 0.055}, "run_times": ["structure search with the learned potential PET-MAD and D3 (340 atoms): 914 s on 16 vCPUs (AMD EPYC).", "r²SCAN+rVV10 potentials and edges of a bulk crystal in our DFT code, 2 runs (3 to 32 atoms): 9 to 19 s each on 16 vCPUs (AMD EPYC, Intel Xeon).", "HSE06 band edges of a bulk crystal in our DFT code (3 atoms): 17 s on 16 vCPUs (AMD EPYC).", "HSE06 band edges of a bulk crystal in our DFT code (32 atoms): 12 s on 60 vCPUs (AMD EPYC).", "r²SCAN+rVV10 relaxation of a slab in our DFT code, 3 runs (160 to 340 atoms): 92 to 3,439 s each on 16 vCPUs (Intel Xeon).", "r²SCAN+rVV10 single point of a slab in our DFT code (340 atoms): 528 s on 60 vCPUs (Intel Xeon).", "r²SCAN+rVV10 single point of a slab in our DFT code, 2 runs (160 to 180 atoms): 100 to 300 s each on 16 vCPUs (Intel Xeon)."]}